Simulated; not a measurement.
{"film": "amorphous In–Ga oxide (In:Ga = 1:1)", "defect": "a doubly ionised oxygen vacancy", "series": "Oxygen vacancies in whole cells of amorphous In–Ga–Zn oxides, from film to film", "method": "Plane-wave PAW DFT in our DFT code, at the one k-point (¼, ¼, ¼) and at the film's own fixed lattice. r²SCAN found the structures, with the middle of a smooth cutoff at 330 eV in the searches and then at 540 eV. HSE06, DD-PBE0 and HISS are single points at those structures, at 510 eV. DD-PBE0 has 1/ε∞ = 0.275 of exact exchange, by the film's calculated ε∞, and HISS is a double range-separated hybrid. An even number of electrons was relaxed without spin, and then tested for a lower magnetic state in r²SCAN, but not in the hybrids. \"HSE06, relaxed\" has each structure converged again in HSE06. The search alone was at the k-point (½, ½, ½). A site is named by the metals about its O in the perfect film. A vacancy's site is the O's place that is left over when all O are matched to those by the least movement. The vacancy was relaxed at every O, and again with each near O halfway into it. Further starts came from a learned potential, which relaxed nine hard shakes at every O, and annealed the 16 lowest sites for 16 ps at up to 900 K. The neutral vacancy was relaxed at every O and about the lowest ionised forms, with metals drawn together, but had no anneal of its own, which may raise the level. A neutral form counts only if it keeps its electrons, though one that gives them to the conduction band may lie lower. A minimum or a hop wasn't kept if its atoms that move over 0.5 Å (16 or more, for a neutral form) form a chain across the cell, and so join their own images. A glass can relax for good when it's disturbed. So at low or limiting minima the defect was undone and the film relaxed, and any gain of over 0.05 eV was added back there, and at each minimum that is nearer to that film than to the first. That test can miss a gain, so a low site may still owe some of its depth to one. It can also find a gain that a form hadn't taken, which puts that form too high. A vacancy's O was put back in its own place and in other holes, 24 of them for the lowest sites. Hops between those minima were then tried in rounds, the likeliest to carry the flow first, by nudged elastic bands, and each saddle was converged and relaxed down both sides. It gets the lesser of their gains, and lies no lower than either. A converged elastic band also joins its own ends, at its top, and a low one that failed to was run longer, with twice the images. A band can step over a narrow saddle or a gain, or pass through a minimum or a hop that spans the cell, and so may join its ends too low. A minimum's chain across the cell was counted from the first film. But once the search had ended, up to two refused minima of charge +2 were tested further, if they lay over 0.05 eV under the lowest and had no chain as counted from a film that had relaxed for good. Each was kept if it stayed that low after more tests for a gain, and also after allowing for its change against plain vacancies in a cell four times as large. A gain that those tests found was also added back at any kept minimum that is nearer to its film than to every earlier one. The long-range barrier is the top of the lowest way that was found from a site to its own periodic image, over the cell's lowest site, without the zero-point energy. The diffusivity D is that of one defect in equilibrium on the whole periodic network, as the mean of three axes. The search aims at the lowest way in any direction, so D is often that of one channel, which repeats from cell to cell. Rates are from harmonic transition-state theory with quantum modes and no thermal expansion, times Skodje and Truhlar's tunnelling factor for a parabolic barrier. A prefactor is one saddle's rate divided by exp(−barrier/kT), so it includes the zero-point energy, which the barrier leaves out. Every method's rate has r²SCAN's prefactor, in which any other mode within 15 cm⁻¹ of zero counts as 15. The modes are the whole cell's, at the search's settings. A site's share of the time includes its vibrations' free energy, and a rate from the lowest site counts only for that site's share. Only the sites and saddles that matter most were converged at 540 eV, and have their own hybrids and modes. The rest keep the search's energies, moved as those moved on average, though a hybrid can reorder them by a few tenths of an eV. A linear fit of ours, of the hybrids' energies to interatomic distances, then picked any further minima of charge +2 that a hybrid might put under the lowest, and up to three of those were converged too. One was passed over if it lay in another relaxed film, or if its own or a neighbour's undoing showed a gain in r²SCAN, or by that fit one of over half its depth in a hybrid. No value is the fit's. It also picked saddles to converge, where their assumed heights made a hybrid's way across seem too low or too high. A step's free energy is never taken as lower than that of either end. Where unconverged minima more than halved D in that way, the weightiest were converged too. A missed hop would make D too low, and a missed deeper site too high. A real film also has rarer and deeper sites than one cell, and other defects that trap, so fewer defects should move more slowly there. A formation energy has the Fermi level at the same method's conduction edge, with the atoms at rest, counts O from ½O₂ and H from ½H₂, and has Kumagai and Oba's correction for a charge's images, as the mean over the cell's converged structures at that charge. The level is the Fermi level at which the lowest forms that were found at the two charges tie, wherever they lie in the cell. It's counted from that edge, so one in the gap is negative. D is the vacancy's, as the net flow of O that it carries, and not a tracer's. D at the edge is for the Fermi level at the conduction edge, if the ionised vacancy freely becomes the cell's lowest neutral one, which is assumed not to move. That one's hops would raise it, and a lower neutral form would lower it. It leaves out the charge +1, and the change in vibrations between those two. In, Ga and Zn count as bonded to O within 2.65, 2.35 and 2.5 Å, and to H within 2.45, 2.2 and 2.25. A bond to O is broken or made if it passes that by 0.15 Å on both sides.", "film's_making": "The film is modelled by 8 cubic, periodic and stoichiometric cells of 180 atoms, with no surface and no hydrogen of their own. A learned potential cooled each from a melt, at 10 K/ps from 1,900 to 700 K, at no pressure. r²SCAN relaxed the cells to zero pressure, though a cube keeps a shear stress of about 1 GPa, and aged them: it put a vacancy (neutral, and +2) or a proton at each O, or a hydride beside each metal atom, relaxed, undid that and relaxed again, and kept any form that was over 0.04 eV lower with no O–O or metal–metal bond. A wider search can still find lower ones. A sputtered or ALD film isn't made so, and its structure may differ.", "known_errors": "An ionised vacancy's change fills much of so small a cell, so one cell's figures are rough. In six cells of different compositions, r²SCAN's search went on with more starts at every O, about 65% more hops and a longer anneal at 1,000 K. That found a lower way across in three, by 0.10 to 0.32 eV, and moved the barrier by 0.13 eV (root mean square; 9%) and D at 300 °C by 0.9 of a decade. In 12 cells the lowest site and the two weightiest saddles were converged again in a cell eight times as large, in r²SCAN at the lower cutoff and with no new search. The heights of 19 saddles moved by 0.27 eV (root mean square; 19% of the mean barrier), and by up to 0.8, while 5 didn't converge. None of those cells was of lowered density. A minimum that is nearer to several relaxed films than to the first takes the greatest of their gains, which may be too much. At the search's own sites every method takes r²SCAN's gain, which the lowest has in about a third of the cells. Some of a site's depth in a hybrid may be a gain of the film's that r²SCAN lacks. The remaining tests were of single hops in such films. At the full cutoff and with opposite finite differences, 12 hops' r²SCAN prefactors moved by 0.08 of a decade (root mean square; 20%), but the harmonic approximation itself wasn't tested. At the same structures, 31 r²SCAN barriers differed in VASP by 0.05 eV (root mean square; 6%). Against the RPA at the same structures, 36 barriers of defects with H were on average 12% lower in r²SCAN, and 7 to 8% in HSE06 and DD-PBE0, while HISS's scattered by 12%. For 24 of bare vacancies, the root mean square difference was 5% in HSE06 and DD-PBE0, 10% in r²SCAN and 14% in HISS.", "lab_check": "We found no measured barrier or rate that is known to be this defect's, so these values are unchecked. Models of films' anneals and transistors' drift that were built on like calculations have missed their tests against measurements.", "cell": {"name": "cell 6", "atoms": "In36 Ga36 O108", "side_Å": 13.23, "film's_density_g/cm³": 6.02, "defects_per_cm³": "4e+20"}, "search": "809 relaxations and 720 tried hops gave 554 minima and 341 saddles that were kept. Of those, 3 sites and 12 tops were converged at 540 eV and kept, which in r²SCAN at 300 °C have 99% of the defect's time and 65% of the resistance. The main ones are given.", "lowest_sites": [{"site": "O 173 (Ga3)", "film's_change": {"furthest_move": "O by 1.11 Å", "move_over_0.5_Å": "7 O, 2 In and 3 Ga", "bonds_broken": "4 In–O and 4 Ga–O", "bonds_made": "3 In–O and 2 Ga–O"}, "over_the_lowest_eV": {"r²SCAN": 0.0, "HSE06": 0.0, "DD-PBE0": 0.0, "HISS": 0.0, "HSE06, relaxed": 0.0}, "share_of_the_defect's_time_in_r²SCAN": {"100 °C": "4%", "400 °C": "1%"}}, {"site": "O 173 (Ga3)", "film's_change": {"furthest_move": "In by 0.88 Å", "move_over_0.5_Å": "2 In, 2 Ga and 4 O", "bonds_broken": "3 In–O and 3 Ga–O", "bonds_made": "3 In–O and 1 Ga–O"}, "over_the_lowest_eV": {"r²SCAN": 0.12, "HSE06": 0.16, "DD-PBE0": 0.16, "HISS": 0.2, "HSE06, relaxed": 0.15}, "share_of_the_defect's_time_in_r²SCAN": {"100 °C": "0%", "400 °C": "0%"}}, {"site": "O 154 (InGa3)", "film's_change": {"furthest_move": "O by 1.72 Å", "move_over_0.5_Å": "10 O, 2 In and 3 Ga", "bonds_broken": "3 In–O and 7 Ga–O", "bonds_made": "8 In–O and 2 Ga–O"}, "over_the_lowest_eV": {"r²SCAN": 0.22, "HSE06": 0.64, "DD-PBE0": 0.72, "HISS": 1.13, "HSE06, relaxed": 0.63}, "share_of_the_defect's_time_in_r²SCAN": {"100 °C": "96%", "400 °C": "98%"}}], "lowest_way_across_in_r²SCAN": {"steps": 9, "sites": "O 104 (In2Ga), O 124 (In2Ga2), O 123 (InGa2), O 154 (InGa3), O 173 (Ga3), O 104 (In2Ga)"}, "limiting_steps": [{"step": "the film rearranges about the defect", "top": "a saddle", "sites": ["Ga3", "InGa2"], "O_moves_Å": 1.26, "film's_change": {"furthest_move": "Ga by 1.33 Å", "move_over_0.5_Å": "2 Ga, 4 O and 1 In", "bonds_broken": "3 In–O and 2 Ga–O", "bonds_made": "1 In–O and 1 Ga–O"}, "moving_O's_metals": "Ga at 1.84 Å (4 O), In at 2.15 Å (5 O)", "atoms_within_3.5_Å_of_the_moving_O_xyz": "O 0.00 0.00 0.00; Ga 0.21 -0.35 1.80; In -0.65 1.95 -0.62; Ga 0.15 -2.03 -1.79; O 1.81 0.57 2.09; O -2.84 -0.28 0.19; O -1.60 1.01 -2.18; O 1.94 -1.92 -1.21; O -1.20 0.40 2.76; Ga -2.66 0.77 1.69; O -2.08 2.38 0.94; Ga -2.88 -0.96 -1.51; O -0.01 -3.39 -0.41; O -1.59 -2.01 -2.31; O 0.10 -1.86 2.93", "imaginary_wavenumber_cm⁻¹": 65, "over_the_lowest_site_eV": {"r²SCAN": 1.42, "HSE06": 1.72, "DD-PBE0": 1.81, "HISS": 2.24, "HSE06, relaxed": 1.75}, "prefactor_from_r²SCAN's_lowest_site_THz": {"100 °C": 25000.0, "200 °C": 14000.0, "300 °C": 10000.0, "400 °C": 8300.0}, "share_of_the_network's_resistance_in_r²SCAN": {"100 °C": "30%", "400 °C": "12%"}}, {"step": "the film rearranges about the defect", "top": "a saddle", "sites": ["In2Ga"], "O_moves_Å": 1.73, "film's_change": {"furthest_move": "O by 1.73 Å", "move_over_0.5_Å": "1 O, 2 Ga and 2 In", "bonds_broken": "2 In–O and 3 Ga–O", "bonds_made": "2 In–O and 3 Ga–O"}, "moving_O's_metals": "Ga at 1.92 Å (5 O), Ga at 2.04 Å (4 O), Ga at 2.23 Å (6 O), In at 2.28 Å (6 O)", "atoms_within_3.5_Å_of_the_moving_O_xyz": "O 0.00 0.00 0.00; Ga -0.62 -1.01 1.52; Ga 1.78 0.42 0.90; Ga 0.97 -0.22 -2.00; In -1.13 1.88 -0.64; O 1.09 -0.54 2.30; O 2.52 -0.06 -0.71; O 0.38 1.63 -2.02; O -2.39 -1.11 1.01; O -2.51 0.46 -1.29; O 1.93 2.22 1.12; In -2.44 -1.68 -1.10; O -0.73 -1.03 -2.97; O -2.27 2.06 1.20; O -0.18 -2.74 2.01", "imaginary_wavenumber_cm⁻¹": 56, "over_the_lowest_site_eV": {"r²SCAN": 1.14, "HSE06": 1.32, "DD-PBE0": 1.38, "HISS": 1.68, "HSE06, relaxed": 1.34}, "prefactor_from_r²SCAN's_lowest_site_THz": {"100 °C": 210.0, "200 °C": 150.0, "300 °C": 120.0, "400 °C": 110.0}, "share_of_the_network's_resistance_in_r²SCAN": {"100 °C": "1%", "400 °C": "12%"}}, {"step": "the film rearranges about the defect", "top": "a saddle", "sites": ["In2Ga"], "O_moves_Å": 0.74, "film's_change": {"furthest_move": "O by 0.74 Å", "move_over_0.5_Å": "1 O and 1 Ga", "bonds_broken": "1 Ga–O", "bonds_made": "1 Ga–O"}, "moving_O's_metals": "Ga at 1.83 Å (4 O), Ga at 1.87 Å (5 O), Ga at 2.35 Å (6 O)", "atoms_within_3.5_Å_of_the_moving_O_xyz": "O 0.00 0.00 0.00; Ga 0.95 -1.44 -0.61; Ga 0.25 0.64 1.74; Ga 1.07 1.26 -1.67; O 2.35 -0.27 -1.10; O 1.80 -0.71 2.03; O -0.59 2.20 -1.72; O -0.70 2.29 1.59; In -1.80 2.41 -0.10; O 2.00 2.31 -0.48; O 0.33 -2.22 -2.15; O -0.85 0.13 3.16; O 0.42 0.38 -3.25; O 0.94 -3.19 0.26; O -1.95 -2.70 -0.47; Ga -1.50 -2.11 -2.15; O 1.87 1.70 2.32; In 3.21 1.01 0.68", "imaginary_wavenumber_cm⁻¹": 87, "over_the_lowest_site_eV": {"r²SCAN": 1.29, "HSE06": 1.44, "DD-PBE0": 1.51, "HISS": 1.86, "HSE06, relaxed": 1.44}, "prefactor_from_r²SCAN's_lowest_site_THz": {"100 °C": 550.0, "200 °C": 380.0, "300 °C": 310.0, "400 °C": 270.0}, "share_of_the_network's_resistance_in_r²SCAN": {"100 °C": "9%", "400 °C": "8%"}, "sets_the_barrier_in": ["r²SCAN"]}, {"step": "the film rearranges about the defect", "top": "a shallow minimum, from which the path falls with no saddle", "sites": ["In2Ga", "In2Ga2"], "O_moves_Å": 1.05, "film's_change": {"furthest_move": "In by 1.41 Å", "move_over_0.5_Å": "1 In, 3 Ga and 6 O", "bonds_broken": "5 In–O and 3 Ga–O", "bonds_made": "3 In–O and 2 Ga–O"}, "moving_O's_metals": "Ga at 2.04 Å (4 O), Ga at 2.06 Å (5 O), In at 2.18 Å (5 O), In at 2.22 Å (5 O)", "atoms_within_3.5_Å_of_the_moving_O_xyz": "O 0.00 0.00 0.00; Ga 1.10 1.54 -0.75; Ga 0.18 -1.86 -0.87; In -2.11 0.52 -0.15; In 0.04 -0.35 2.20; O 0.18 -0.82 -2.53; O -2.09 -0.04 1.89; O 2.76 0.88 -0.35; O 2.07 -1.87 -1.00; O 2.10 -1.32 1.96; O -0.25 -3.10 0.55; O 1.13 1.30 2.67; O -1.98 2.12 -1.38; Ga 3.11 -0.70 0.52; O 0.89 2.07 -2.50; O 0.84 3.35 -0.22", "over_the_lowest_site_eV": {"r²SCAN": 1.25, "HSE06": 1.49, "DD-PBE0": 1.57, "HISS": 2.01, "HSE06, relaxed": 1.49}, "share_of_the_network's_resistance_in_r²SCAN": {"100 °C": "8%", "400 °C": "6%"}, "sets_the_barrier_in": ["HSE06, relaxed"]}, {"step": "O moves into the vacancy", "top": "a saddle", "sites": ["Ga3", "In2Ga"], "O_moves_Å": 2.56, "film's_change": {"furthest_move": "O by 2.56 Å", "move_over_0.5_Å": "3 O and 1 Ga", "bonds_broken": "3 In–O", "bonds_made": "1 In–O and 1 Ga–O"}, "moving_O's_metals": "Ga at 1.82 Å (4 O), Ga at 1.95 Å (5 O)", "atoms_within_3.5_Å_of_the_moving_O_xyz": "O 0.00 0.00 0.00; Ga 0.26 0.16 1.80; Ga 0.27 -1.17 -1.54; O 2.20 -1.23 -1.00; O -2.78 0.32 0.39; O 1.82 1.19 1.99; O -1.40 1.69 -2.00; In -0.65 2.86 -0.56; O -1.54 -1.39 -2.15; Ga 1.79 -2.49 0.32; O 0.40 -2.95 -0.86; Ga -2.82 -0.46 -1.26; O -1.01 1.13 2.76; O 0.15 -1.19 3.10; Ga -2.59 1.42 1.85", "imaginary_wavenumber_cm⁻¹": 39, "over_the_lowest_site_eV": {"r²SCAN": 1.32, "HSE06": 1.48, "DD-PBE0": 1.53, "HISS": 1.72}, "prefactor_from_r²SCAN's_lowest_site_THz": {"100 °C": 150.0, "200 °C": 120.0, "300 °C": 100.0, "400 °C": 94.0}, "share_of_the_network's_resistance_in_r²SCAN": {"100 °C": "6%", "400 °C": "3%"}, "sets_the_barrier_in": ["HSE06", "DD-PBE0"], "notes": ["Converging it again in HSE06 moved an atom by 0.9 Å, to another structure, so that has no value."]}, {"step": "the film rearranges about the defect", "top": "a saddle", "sites": ["In2Ga2", "InGa2"], "O_moves_Å": 1.46, "film's_change": {"furthest_move": "O by 1.46 Å", "move_over_0.5_Å": "7 O, 1 Ga and 1 In", "bonds_broken": "3 In–O and 2 Ga–O", "bonds_made": "3 In–O and 3 Ga–O"}, "moving_O's_metals": "Ga at 1.84 Å (5 O), Ga at 1.90 Å (4 O), Ga at 2.29 Å (5 O)", "atoms_within_3.5_Å_of_the_moving_O_xyz": "O 0.00 0.00 0.00; Ga -0.03 -0.48 1.77; Ga -1.62 0.98 0.05; Ga 1.02 1.87 -0.83; O -0.80 2.34 -0.83; O -1.70 0.72 1.91; O 1.35 -1.92 1.82; O 0.91 -2.72 -1.25; O 2.20 2.05 0.89; O 2.80 -0.81 -1.28; O 1.30 1.27 -2.65; O -3.18 0.48 -0.78; O 0.98 0.26 3.18", "imaginary_wavenumber_cm⁻¹": 56, "over_the_lowest_site_eV": {"r²SCAN": 1.08, "HSE06": 1.35, "DD-PBE0": 1.41, "HISS": 1.79}, "prefactor_from_r²SCAN's_lowest_site_THz": {"100 °C": 4600.0, "200 °C": 2800.0, "300 °C": 2200.0, "400 °C": 1900.0}, "share_of_the_network's_resistance_in_r²SCAN": {"100 °C": "0%", "400 °C": "0%"}, "sets_the_barrier_in": ["HISS"], "notes": ["Here, a run in relaxed HSE06 failed."]}], "long-range_barrier_eV": {"r²SCAN": 1.29, "HSE06": 1.49, "DD-PBE0": 1.53, "HISS": 1.79, "HSE06, relaxed": 1.49}, "its_range_across_methods": {"eV": 0.5, "percent_of_their_mean": 33}, "that_barrier_plus_the_lowest_site's_formation_energy_eV": {"r²SCAN": 3.25, "HSE06": 3.42, "DD-PBE0": 4.24, "HISS": 4.32, "HSE06, relaxed": 3.5}, "plainly_relaxed_vacancies_over_the_lowest_site_in_r²SCAN_eV": {"least": 0.35, "median": 1.64}, "level_(+2/0)_between_the_lowest_forms,_from_the_conduction_edge_eV": {"r²SCAN": 0.45, "HSE06": 0.36, "DD-PBE0": 0.0, "HISS": 0.29, "HSE06, relaxed": 0.32}, "diffusivity": {"100 °C": {"log10_of_D_in_cm²/s": {"r²SCAN": -18.1, "HSE06": -19.4, "DD-PBE0": -20.3, "HISS": -23.5, "HSE06, relaxed": -19.5}, "range_in_decades": 5.5, "log10_of_D_at_the_edge": {"r²SCAN": -18.1, "HSE06": -19.4, "DD-PBE0": -20.6, "HISS": -23.5, "HSE06, relaxed": -19.5}}, "200 °C": {"log10_of_D_in_cm²/s": {"r²SCAN": -14.8, "HSE06": -15.3, "DD-PBE0": -16.0, "HISS": -18.8, "HSE06, relaxed": -15.4}, "range_in_decades": 4.0, "log10_of_D_at_the_edge": {"r²SCAN": -14.8, "HSE06": -15.3, "DD-PBE0": -16.3, "HISS": -18.8, "HSE06, relaxed": -15.4}}, "300 °C": {"log10_of_D_in_cm²/s": {"r²SCAN": -12.7, "HSE06": -12.7, "DD-PBE0": -13.2, "HISS": -15.6, "HSE06, relaxed": -12.7}, "range_in_decades": 3.0, "log10_of_D_at_the_edge": {"r²SCAN": -12.7, "HSE06": -12.7, "HISS": -15.6, "HSE06, relaxed": -12.7}}, "400 °C": {"log10_of_D_in_cm²/s": {"r²SCAN": -11.2, "HSE06": -10.8, "DD-PBE0": -11.3, "HISS": -13.4, "HSE06, relaxed": -10.9}, "range_in_decades": 2.6, "log10_of_D_at_the_edge": {"r²SCAN": -11.2, "HSE06": -10.8, "DD-PBE0": -11.5, "HISS": -13.4, "HSE06, relaxed": -10.9}}}, "Arrhenius_fit_of_D": {"activation_energy_eV": {"r²SCAN": 1.13, "HSE06": 1.43, "DD-PBE0": 1.5, "HISS": 1.68, "HSE06, relaxed": 1.42}, "log10_of_D0_in_cm²/s": {"r²SCAN": -2.7, "HSE06": -0.1, "DD-PBE0": 0.0, "HISS": -0.9, "HSE06, relaxed": -0.2}}, "notes": ["The defect was undone at 64 minima of charge +2, and gains of up to 0.21 eV were added back at 12 of all 554.", "In the search's r²SCAN a refused minimum lay 0.11 eV (8% of the long-range barrier) under the lowest site, in a film that had relaxed for good, with the gain that was then known added back. It wasn't kept, as its own or a neighbouring minimum's test found a still lower film, though it may not have taken all that gain.", "At 1 of these sites and saddles the modes failed, or didn't suit a minimum or a saddle, so the others' stand in.", "At 2 of the converged sites and tops the run in relaxed HSE06 failed or moved away, so the HSE06 single point stands in, plus the others' mean change on relaxing."], "run_times": ["rough r²SCAN relaxations of a search, in our DFT code, 204 runs (180 atoms): 65 to 3,036 s each on 4 vCPUs (AMD EPYC, Intel Xeon).", "rough r²SCAN searches for saddles, from guesses or nudged elastic bands, with their descents, in our DFT code, 482 runs (179 atoms): 116 to 6,256 s each on 4 vCPUs (AMD EPYC, Intel Xeon).", "rough r²SCAN nudged elastic bands with twice the images, and their saddles and descents, in our DFT code, 6 runs (179 atoms): 414 to 1,695 s each on 8 vCPUs (AMD EPYC).", "r²SCAN relaxation and single point, in our DFT code, 7 runs (179 atoms): 195 to 960 s each on 8 vCPUs (AMD EPYC, Intel Xeon).", "single points in HSE06, DD-PBE0, HISS, with the search for lower states, in our DFT code, 15 runs (179 atoms): 39 to 70 s each on one H100.", "HSE06 relaxation and single point, in our DFT code, 7 runs (179 atoms): 22 to 30 s each on one H100.", "the whole cell's rough r²SCAN force constants, by finite differences, in our DFT code, 11 runs (179 atoms): 138 to 198 s each on one H100.", "r²SCAN saddle search and single point, in our DFT code, 8 runs (179 atoms): 242 to 890 s each on 8 vCPUs (AMD EPYC, Intel Xeon).", "HSE06 saddle search and single point, in our DFT code, 7 runs (179 atoms): 35 to 97 s each on one H100.", "the molecule O₂ in each method, in our DFT code (2 atoms): 256 s on 8 vCPUs (AMD EPYC)."]}